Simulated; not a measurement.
{"formula": "Ge2(BF4)F3", "space_group": "Pnma", "property": "relaxed structure and formation energy", "method": {"name": "r²SCAN+rVV10", "program": "dft", "known_error": "On crystals of molecules or chains in our tests, it missed measured formation enthalpies by 0.07 eV per atom and volumes by 3% on average; but in 131 F-rich crystals, r²SCAN+rVV10, mostly without a U, made every volume smaller than the measured one, by 6% on average. Its competing phases and elements may have used any of our builds. Put on one zero, their energies agreed within 0.13 meV per atom in nine of ten, but about one magnetic run in fifty ended in another state."}, "notes": ["A learned potential took the relaxation's first steps, and DFT finished it. No distortion of lower symmetry was looked for, except any that an order of spins or orbitals brings, so the crystal may be unstable against one.", "The hull is built from a list of measured and predicted phases of these elements, in the same method. Most of those were relaxed by a learned potential and then loosely by DFT, which in a few left the potential's cell as it was.", "A label such as Ge1 counts that element's sites, in the structure's order.", "Our list of phases has no other structure of this formula, so none was compared.", "The gap of a halide in r²SCAN+rVV10 is typically 25 to 35% too narrow, by our tests."], "structure": {"cell": {"a": 7.919, "b": 5.096, "c": 13.314}, "sites": [["Ge", "4c", 0.0143, 0.25, 0.1793], ["Ge", "4c", 0.2754, 0.25, 0.9454], ["B", "4c", 0.1858, 0.25, 0.6283], ["F", "4c", 0.0835, 0.25, 0.0342], ["F", "4c", 0.2129, 0.25, 0.5236], ["F", "4c", 0.343, 0.25, 0.6772], ["F", "8d", 0.096, 0.0238, 0.6535], ["F", "8d", 0.1575, -0.0003, 0.86]], "relaxed_in": "r²SCAN+rVV10", "before_relaxation": {"source": "a guess, made by putting other elements into another crystal's structure, and relaxing or resizing it with learned potentials", "space_group": "Pnma", "cell": {"a": 8.333, "b": 5.148, "c": 13.531}, "sites": [["Ge", "4c", 0.0135, 0.25, 0.1783], ["Ge", "4c", 0.2665, 0.25, 0.9451], ["B", "4c", 0.1937, 0.25, 0.6278], ["F", "4c", 0.0941, 0.25, 0.0396], ["F", "4c", 0.2168, 0.25, 0.5243], ["F", "4c", 0.3447, 0.25, 0.6745], ["F", "8d", 0.1101, 0.0262, 0.6536], ["F", "8d", 0.1441, 0.0031, 0.8657]]}}, "values": {"formation_energy_eV_per_atom": -2.566, "energy_above_hull_meV_per_atom": 0, "cohesive_energy_eV_per_atom": 4.63, "band_gap_eV": 5.19, "gap_is_direct": false, "least_direct_gap_eV": 5.2, "density_g_per_cm3": 3.57, "volume_Å3_per_atom": 13.43, "magnetic_order": "none", "dimensions_of_bonding": 1, "is_polar": false, "nearest_neighbours_Å": {"B–F": 1.4, "Ge–F": 1.93}, "neighbours": {"Ge1 and Ge2": "3 F at 1.93 to 2.01 Å [GeF₃ trigonal pyramid]", "B": "4 F (3 at 1.40 and 1 at 1.41 Å)", "F1 and F5": "2 Ge at 1.93 to 2.01 Å (144 to 158° apart)", "F2, F3 and F4": "1 B at 1.40 to 1.41 Å"}, "shortest_distances_of_other_pairs_Å": {"Ge–Ge": 3.74}, "lowest_mixture_of_other_formulas": [{"formula": "Ge3(BF4)F5", "space_group": "P2_1/c", "share_of_atoms": 0.78, "formation_energy_eV_per_atom": -2.48, "structure_is_by_analogy": true}, {"formula": "Ge(BF4)2", "space_group": "C2", "share_of_atoms": 0.22, "formation_energy_eV_per_atom": -2.81, "structure_is_by_analogy": true}], "energy_above_that_mixture_meV_per_atom": -14}, "notes_on_the_results": {"notes": ["Through its 3 F, each Ge shares corners with 3 Ge (Ge–F–Ge 144 to 158°). Through its 4 F, B shares no corner.", "The strongest bonds, judged by their lengths, form chains and separate BF₄ groups, and the shortest contact between those is F–F at 2.72 Å.", "The formation energy is relative to diamond Ge, α-rhombohedral B and F₂ molecules.", "The relaxed crystal is itself among the listed phases, one built by analogy with a form of Sn₂BF₇.", "No moments survive from a start with parallel spins.", "The band gap is indirect, from Γ to a point near k = (0.15, 0, 0). At their nearest, the two edges' k-points lie 0.12 Å⁻¹ apart. The least direct gap lies at a point near k = (0.15, 0, 0). Here k is in the reciprocal axes of the conventional cell."]}, "run_times": {"relaxation_and_ground_state": ["The learned potential PET-MAD, first guess at the structure, which DFT may not use (40 atoms): 12 s on 4 vCPUs (AMD EPYC).", "r²SCAN+rVV10 single point (40 atoms, 24 k-points, spin-polarised): 14 s on 16 vCPUs (AMD EPYC).", "r²SCAN+rVV10 relaxation, 2 runs (40 atoms): 15 s (24 k-points, 9 steps) and 19 s (80 k-points, 2 steps) on 16 vCPUs (AMD EPYC).", "r²SCAN+rVV10 single point with band energies, 3 runs (40 atoms, 24 k-points): from 15 s (bands at 22 k-points) to 19 s (bands at 43 k-points) on 16 vCPUs (AMD EPYC), summing to 51 s.", "Together these used 27 vCPU-minutes."]}}